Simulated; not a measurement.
{"formula": "Fr2ZrTe3O12", "space_group": "R-3m", "property": "Bader charges", "method": {"name": "r²SCAN, with Bader's analysis of the density", "program": "our DFT code", "known_error": "In our tests on over 100 crystals, our DFT code's and VASP's mean charges of an element differed by 0.01 e in the median, and by about 0.3 e at most, in perchlorates, where our DFT code's match a calculation with all the electrons."}, "notes": ["A Bader charge is not an oxidation state: in a salt it's usually smaller, and in an alloy it also counts how the atoms share the space.", "Our own script averages the atoms' charges, and gives any maximum of the density on a bond between two like atoms of a non-metal or metalloid to those atoms.", "The values leave out spin–orbit coupling.", "The remaining notes are on the crystal's structure and ground state.", "Nearly all the compounds of Fr from which the hull is built are copies of like elements' compounds, so a missing competing phase is likelier than usual.", "The gap in r²SCAN is typically 20 to 30% too narrow, by our tests."], "values": {"mean_charges_e": {"Fr": 0.92, "Zr": 2.73, "Te": 3.51, "O": -1.26}, "mean_basin_volumes_Å3": {"Fr": 37.6, "Zr": 10.0, "Te": 8.4, "O": 14.2}}, "structure": {"cell": {"a": 7.274, "c": 18.352}, "sites": [["Fr", "6c", 0, 0, 0.3739], ["Zr", "3a", 0, 0, 0], ["Te", "9d", 0.5, 0, 0.5], ["O", "18h", 0.13, 0.87, 0.1878], ["O", "18h", 0.1327, 0.8673, 0.9327]], "relaxed_in": "r²SCAN", "starting_structure": "a guess, made by putting other elements into another crystal's structure, with its cell estimated from like compounds, by learned potentials and a fit to DFT's volumes"}, "ground_state": {"method": "r²SCAN", "program": "our DFT code", "energy_above_hull_meV_per_atom": 0, "magnetic_order": "none"}, "run_times": {"this_property": ["Our DFT code, r²SCAN single point with Bader charges (18 atoms, 5×5×5 k-mesh): 58 s on 4 vCPUs (Intel Xeon)."]}}